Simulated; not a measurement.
{"formula": "Ti10VSb5", "space_group": "I422", "property": "orbital make-up of the electronic states", "method": {"name": "r²SCAN, with Löwdin's projections of the states", "program": "our DFT code", "known_error": "In our tests on 61 crystals, our DFT code and VASP agreed within 0.05 eV on a centre and 1 point on a share nine times in ten, but another choice of orbitals often changes a share by 10 to 60% of itself, and typically moves a centre by 0.1 eV, or by 0.3 for an early metal's d and 0.7 for a metal's p."}, "notes": ["Our DFT code projects the states on free atoms' orbitals, made orthogonal by Löwdin's method, and our own script averages over energy, so counts and shares are approximate.", "A shell's centre is the mean energy of the middle 80% of its filled states, over all its element's atoms, and its marks are the means around their 10% and 90% points. Its count includes its share of the bonds, so a formally empty shell has one too.", "Energies are from the Fermi level, and states are counted down to −17 eV. A shell may have gaps between its marks, so its centre is a mean and needn't be a level. Weight in a distant band can pull a mark far out, and the centre too.", "Densities of states are of both spins, and are converged to about 5%, except beside narrow peaks and in dips. Those at the Fermi level are averaged over about 0.1 eV, so beside a steep edge they take in its tail.", "The rest of the states lies in shells that aren't named, such as most elements' outer s, or in no orbital, as between the atoms. Most metals' empty p shells aren't projected on, so their neighbours' counts and shares take in part of that weight.", "These states are calculated without spin–orbit coupling, which would split Sb 5p.", "The remaining notes are on the crystal's structure and ground state.", "r²SCAN can give a metal moments that are too large, or that the real one lacks, and can choose the wrong order."], "structure": {"cell": {"a": 10.499, "c": 5.284}, "sites": [["Ti", "4c", 0, 0.5, 0], ["Ti", "16k", 0.076, 0.2188, 0.2347], ["V", "2a", 0, 0, 0], ["Sb", "2b", 0, 0, 0.5], ["Sb", "8j", 0.1629, 0.6629, 0.25]], "relaxed_in": "r²SCAN", "starting_structure": "a guess, made by putting other elements into another crystal's structure, and relaxing or resizing it with learned potentials"}, "values": {"filled_shells": {"Ti 3d": {"electrons_per_atom": 3.0, "centre_eV": -1.41, "lower_mark_eV": -4.3, "upper_mark_eV": -0.3}, "V 3d": {"electrons_per_atom": 4.0, "centre_eV": -1.46, "lower_mark_eV": -3.5, "upper_mark_eV": -0.4}, "Sb 5s": {"electrons_per_atom": 1.5, "centre_eV": -10.46, "lower_mark_eV": -11.3, "upper_mark_eV": -8.1}, "Sb 5p": {"electrons_per_atom": 3.8, "centre_eV": -3.87, "lower_mark_eV": -5.5, "upper_mark_eV": -2.2}}, "states_at_the_fermi_level_per_eV_per_atom": 0.8, "mean_states_per_eV_per_atom_in_ranges_from_the_fermi_level": {"−1.5 to 0 eV": 1.04, "−0.3 to 0 eV": 0.83, "0 to 0.3 eV": 0.79, "0 to 1.5 eV": 0.97}, "shares_at_the_fermi_level_percent": {"Ti 3d": 83, "V 3d": 7, "Sb 5p": 3, "the rest": 7}, "states_at_the_fermi_level_per_eV_per_atom_of_its_element": {"Ti 3d": 1.07, "V 3d": 0.83, "Sb 5s": 0.007, "Sb 5p": 0.072}}, "ground_state": {"method": "r²SCAN", "program": "our DFT code", "energy_above_hull_meV_per_atom": 3, "magnetic_order": "antiferromagnetic"}, "notes_on_the_results": {"notes": ["Within 1.5 eV of the Fermi level the density of states, per eV and atom and averaged over about 0.1 eV, is highest (1.46) at −0.70 eV. It stays above half of that from −1.13 to +0.23 eV. Within 1.5 eV of the Fermi level it is lowest (0.66) at −1.20 eV."]}, "run_times": {"this_property": ["Our DFT code, r²SCAN single point with density of states (32 atoms, 100 k-points, 567-point k-mesh for the density of states, spin-polarised): 19 min on 16 vCPUs (Intel Xeon)."]}}